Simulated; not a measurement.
{"material": "P-6m2 MoP(10-11) on R-3m B(10-11)", "family": "metals on semiconductors and insulators", "design": {"substrate": "B", "film": "MoP", "fit": 1}, "method": "One abrupt interface between two stoichiometric slabs in vacuum, at 0 K, with the film strained to the substrate. Indices are on the axes of each space group's standard setting. Each crystal was relaxed beforehand in r²SCAN+rVV10 in VASP. The learned potential PET-MAD ranked its faces and endings, and with D3 chose the arrangement, and but for magnetic metals and some other magnets set the film's thinning and inner displacements and each slab's far face, which DFT holds as they are. r²SCAN+rVV10 in our DFT code (PAW, 480 eV, dipole correction) relaxed up to 6 Å on each side of the interface, and the same atoms of each slab alone, for up to three pairs of endings. The values are those of the pair with the highest work of separation less the cost of its two cuts, which is the potential's less what the bare slabs gain in DFT. That pair's bare substrate is then looked up in a table, made once beforehand, of the slabs that this library's calculations relaxed for the same cut of that face. The lowest in the same cell and on the same k-mesh is taken, unless one on another mesh, or in a smaller cell that tiles this one, is clearly lower. Any with more paired anions is passed over. The table's slab is run as it stands, in this cell and on this k-mesh, and here it's 0.31 J/m² lower than the search's own. So the work of separation, the substrate's bare levels and the dipole are that slab's. The bare film is the search's own, and may not be its lowest. The field that carries the joined cell's band edges to the interface is still fitted with the search's own slab. Band edges are those of the unstrained bulk crystals in HSE06, plus any spin–orbit shift, lined up by the atoms' potentials in each slab's middle, and followed to the interface along any field there.", "check_against_measurements": {"summary": "The barriers were compared with published measurements on 249 pairs, whatever face was measured and with a pair's two barriers related by its measured gap, and were 0.45 eV off for electrons and 0.53 for holes (root mean square), with the largest misses on wide gaps. Their differences between two substrates under one metal beat predicting none, though for electrons only narrowly without the gaps of over 5 eV, but those between two metals on one substrate didn't: they were 0.44 eV off against 0.38, though 70% of those measured at 0.2 eV or more had the right sign. The works were compared with those of 62 pairs, mostly from liquid drops on ceramics or glass and then raised by 28% (the median by which the solid metals' calculated surface energies exceed their liquids' measured surface tensions), and were 0.76 J/m² too high on average, most of all on nitrides, SiC and diamond, and their differences were worse than predicting none (1.04 against 0.54 J/m²). The dipole is unchecked. Where two metals' barriers were calculated to differ by 0.65 eV or more, the measured difference was typically a third of that, so a ranking of metals is the calculation's, and may not hold in real contacts. The 25 electron barriers that were calculated at 0.6 eV or less, with 1.5 eV or more for holes, were 0.5 eV too low on average. About a fifth of the library was added after this comparison: most of its magnets, ordered alloys and semimetals, every crystal of over 24 atoms, and those with Pr, Nd or a noble gas. Eleven electron barriers with those metals, seven of them Cr's, were then 0.77 eV off, or 0.43 without Cr on BN, which was 2.2 eV too low. Three more were stopped unfinished.", "properties": {"electron barrier": {"bar": "missed, with an error in a change of substrate of 0.63 eV, against a bar of 0.40 and 1.31 for predicting no change", "least_change_taken_as_resolved": "0.65 eV"}, "hole barrier": {"bar": "missed, with an error in a change of substrate of 0.80 eV, against a bar of 0.40 and 1.71 for predicting no change", "least_change_taken_as_resolved": "0.8 eV"}}, "failed": {"a barrier's change between two metals on one substrate": "an error of 0.44 eV, against a bar of 0.40 and 0.38 for predicting no change", "work of separation": "an error in a change of 1.04 J/m², against a bar of 0.45 and 0.54 for predicting no change"}}, "known_limit": "Against measurements of liquid metals on crystals with a gap, this method's works of separation did worse than predicting no change. They are those of ideal, clean faces, and can be many times the measured ones, above all on diamond, SiC and nitrides. Our DFT code often warns that a k-mesh, which is shifted off Γ, lacks the crystal's symmetry. For 107 bulk crystals with that warning, the HSE06 gaps were within 0.1 eV of VASP's. Its effect on the slabs is untested.", "warnings": ["Nothing tests how far the two crystals would react in time, or whether this interface could be grown. Other faces, endings or oxygen contents can give very different values."], "caution": "Some of these results are doubtful; see the notes after them.", "substrate": {"formula": "B", "space_group": "R-3m", "lattice_lengths_A": [4.896, 4.896, 12.508], "face": "(10-11)", "cells_in_the_ending": 1, "outer_planes_before_relaxing": "B₂, B₂ at 0.6 Å, B₄ at 1.5 Å, B₂ at 2.4 Å", "hse06_gap_eV": 2.05, "r2scan_rvv10_gap_without_spin_orbit_coupling_eV": 1.59, "spin_orbit_coupling_included": false, "bare_ionisation_energy_eV": 5.66, "bare_electron_affinity_eV": 3.61}, "film": {"formula": "MoP", "space_group": "P-6m2", "lattice_lengths_A": [3.229, 3.229, 3.18], "face": "(10-11)", "cells_in_the_ending": 1, "outer_planes_before_relaxing": "Mo, P at 0.4 Å, Mo at 2.1 Å, P at 2.5 Å", "on_the_relaxed_bare_face": "each element's outermost atom lies at a depth of 0.0 Å for Mo and 0.0 Å for P", "note": "The lattice lengths are the unstrained crystal's, and the bare levels the strained film's.", "bare_work_function_eV": 4.4}, "fit": "6 cells of MoP(10-11) on 4 of B(10-11), with [10-1-2] along [10-1-2], in 86.2 Å² and 264 atoms; the film is strained by +4.0% and +1.1% in the plane and −1.1% along its normal", "values": {"electron_barrier_eV": 1.34, "hole_barrier_eV": 0.71, "work_of_separation_J_per_m2": 3.28, "shortest_distance_across_A": 2.08, "interface_dipole_eV": -0.55}, "standard_errors": {}, "definitions": {"electron_barrier_eV": "The substrate's conduction edge less the Fermi level.", "hole_barrier_eV": "The Fermi level less the substrate's valence edge.", "work_of_separation_J_per_m2": "The energy to part the interface into two relaxed slabs, with the film still strained.", "shortest_distance_across_A": "The shortest distance between an atom of the substrate and one of the film.", "interface_dipole_eV": "How far joining raises the film's levels against the substrate's, from where a common vacuum level puts them."}, "search": ["the learned potential PET-MAD, with D3's dispersion, relaxed 32 placings, and has a work of separation of 3.53 J/m² for this one, against its own bare slabs", "B ends, before relaxing and in one cell of its face, in B₂, B₂ at 0.6 Å, B₄ at 1.5 Å, B₂ at 2.4 Å", "MoP ends, before relaxing and in one cell of its face, in Mo, P at 0.4 Å, Mo at 2.1 Å, P at 2.5 Å"], "other_endings": [], "bonding": "shortest distance across 2.08 Å (P–B, the film's atom first); contacts within 1.17 times their covalent radii and 0.7 Å of both atoms' shortest: P–B 3.5 per nm² at 2.08–2.20 Å, Mo–B 22.0 per nm² at 2.10–2.75 Å", "structure": {"cell_A": [[0.0, 8.805, 0.0], [-9.792, 0.0, 0.0], [0.0, 0.0, 40.32]], "symbols": "B B B B B B B B B B B B B B B B B B B B B B B B B B B B B B B B B B B B B B B B B B B B B B B B B B B B B B B B B B B B B B B B B B B B B B B B B B B B B B B B B B B B B B B B B B B B B B B B B B B B B B B B B B B B B B B B B B B B B B B B B B B B B B B B B B B B B B B B B B B B B B B B B B B B B B B B B B B B B B B B B B B B B B B B B B B B B B B B B B B B B B B B B B B B B B B B P Mo P Mo P Mo P Mo P Mo P Mo P Mo P Mo P Mo P Mo P Mo P Mo P Mo P Mo P Mo P Mo P Mo P Mo P Mo P Mo P Mo P Mo P Mo P Mo P Mo P Mo P Mo P Mo P Mo P Mo P Mo P Mo P Mo P Mo P Mo P Mo", "substrate_atoms": 192, "positions_from_the_learned_potential_A": [[-2.45, 1.08, 6.65], [-2.45, 2.67, 6.69], [-4.0, 1.88, 7.08], [-5.8, 1.88, 7.08], [-3.34, 0.41, 7.94], [-1.56, 0.41, 7.94], [-6.47, 3.31, 8.01], [-3.32, 3.31, 8.01], [-5.9, 1.84, 8.87], [-3.89, 1.84, 8.87], [-2.45, 0.91, 9.36], [-2.45, 2.69, 9.44], [-4.89, 2.36, 10.48], [-4.9, 4.17, 10.57], [-6.34, 3.22, 11.06], [-3.45, 3.22, 11.06], [-5.77, 1.75, 11.9], [-4.03, 1.75, 11.9], [-1.58, 0.25, 11.98], [-3.32, 0.25, 11.98], [-3.45, 3.18, 12.83], [-6.34, 3.18, 12.83], [-4.9, 2.24, 13.33], [-4.9, 4.02, 13.42], [-2.45, 3.74, 14.48], [-4.9, 1.12, 14.57], [-1.44, 0.18, 15.07], [-3.45, 0.18, 15.07], [-3.32, 3.11, 15.92], [-6.47, 3.11, 15.92], [-4.03, 1.61, 16.0], [-5.77, 1.61, 16.0], [-3.45, 0.14, 16.85], [-1.44, 0.14, 16.85], [-2.45, 3.6, 17.32], [-4.9, 1.0, 17.42], [-2.45, 0.66, 18.44], [-2.45, 2.47, 18.54], [-3.9, 1.52, 19.01], [-1.02, 1.53, 19.03], [-3.31, 0.02, 19.86], [-1.59, 0.04, 19.87], [-6.48, 2.96, 19.98], [-3.32, 2.94, 19.96], [-0.96, 1.47, 20.75], [-3.95, 1.45, 20.73], [-2.51, 0.53, 21.31], [-2.49, 2.27, 21.37], [-4.89, 5.48, 6.65], [-4.89, 7.08, 6.69], [-6.45, 6.28, 7.08], [-8.24, 6.28, 7.08], [-5.79, 4.81, 7.94], [-4.01, 4.81, 7.94], [-8.92, 7.72, 8.01], [-5.77, 7.72, 8.01], [-8.35, 6.24, 8.87], [-6.34, 6.24, 8.87], [-4.9, 5.31, 9.36], [-4.9, 7.1, 9.44], [-7.34, 6.77, 10.48], [-7.34, 8.57, 10.57], [-8.79, 7.62, 11.06], [-5.9, 7.62, 11.06], [-8.22, 6.16, 11.9], [-6.47, 6.16, 11.9], [-4.03, 4.65, 11.98], [-5.77, 4.65, 11.98], [-5.9, 7.58, 12.83], [-8.79, 7.58, 12.83], [-7.34, 6.64, 13.33], [-7.34, 8.43, 13.42], [-4.9, 8.14, 14.48], [-7.34, 5.53, 14.57], [-3.89, 4.58, 15.07], [-5.9, 4.58, 15.07], [-5.77, 7.52, 15.92], [-8.92, 7.52, 15.92], [-6.47, 6.01, 16.0], [-8.22, 6.01, 16.0], [-5.9, 4.54, 16.85], [-3.89, 4.54, 16.85], [-4.9, 8.0, 17.32], [-7.34, 5.4, 17.43], [-4.9, 5.06, 18.44], [-4.9, 6.87, 18.54], [-6.33, 5.93, 19.03], [-3.46, 5.92, 19.01], [-5.75, 4.43, 19.87], [-4.03, 4.42, 19.86], [-8.89, 7.37, 19.98], [-5.75, 7.36, 19.98], [-3.39, 5.85, 20.73], [-6.37, 5.87, 20.75], [-4.84, 4.93, 21.31], [-4.85, 6.67, 21.38], [-7.34, 1.08, 6.65], [-7.34, 2.67, 6.69], [-8.9, 1.88, 7.08], [-0.9, 1.88, 7.08], [-8.23, 0.41, 7.94], [-6.46, 0.41, 7.94], [-1.57, 3.31, 8.01], [-8.22, 3.31, 8.01], [-1.0, 1.84, 8.87], [-8.78, 1.84, 8.87], [-7.34, 0.91, 9.36], [-7.34, 2.69, 9.44], [-9.79, 2.36, 10.48], [-9.79, 4.17, 10.57], [-1.44, 3.22, 11.06], [-8.35, 3.22, 11.06], [-0.87, 1.75, 11.9], [-8.92, 1.75, 11.9], [-6.47, 0.25, 11.98], [-8.22, 0.25, 11.98], [-8.35, 3.18, 12.83], [-1.44, 3.18, 12.83], [-9.79, 2.24, 13.33], [-0.0, 4.02, 13.42], [-7.34, 3.74, 14.48], [-0.0, 1.12, 14.57], [-6.34, 0.18, 15.07], [-8.35, 0.18, 15.07], [-8.22, 3.11, 15.92], [-1.58, 3.11, 15.92], [-8.92, 1.61, 16.0], [-0.87, 1.61, 16.0], [-8.35, 0.14, 16.85], [-6.34, 0.14, 16.85], [-7.35, 3.6, 17.33], [-0.0, 1.0, 17.43], [-7.34, 0.68, 18.48], [-7.35, 2.48, 18.56], [-8.78, 1.53, 19.06], [-5.9, 1.55, 19.04], [-8.2, 0.07, 19.92], [-6.47, 0.07, 19.94], [-1.59, 2.96, 19.97], [-8.25, 2.97, 19.97], [-5.83, 1.53, 20.82], [-8.87, 1.51, 20.87], [-7.3, 0.63, 21.29], [-7.39, 2.46, 21.38], [-9.79, 5.48, 6.65], [-9.79, 7.08, 6.69], [-1.55, 6.28, 7.08], [-3.35, 6.28, 7.08], [-0.89, 4.81, 7.94], [-8.9, 4.81, 7.94], [-4.02, 7.72, 8.01], [-0.87, 7.72, 8.01], [-3.45, 6.24, 8.87], [-1.44, 6.24, 8.87], [-0.0, 5.31, 9.36], [-0.0, 7.1, 9.44], [-2.45, 6.77, 10.48], [-2.45, 8.57, 10.57], [-3.89, 7.62, 11.06], [-1.0, 7.62, 11.06], [-3.32, 6.16, 11.9], [-1.58, 6.16, 11.9], [-8.92, 4.65, 11.98], [-0.87, 4.65, 11.98], [-1.0, 7.58, 12.83], [-3.89, 7.58, 12.83], [-2.45, 6.64, 13.33], [-2.45, 8.43, 13.42], [-0.0, 8.14, 14.48], [-2.45, 5.53, 14.57], [-8.79, 4.58, 15.07], [-1.0, 4.58, 15.07], [-0.87, 7.52, 15.92], [-4.03, 7.52, 15.92], [-1.58, 6.01, 16.0], [-3.32, 6.01, 16.0], [-1.0, 4.54, 16.85], [-8.79, 4.54, 16.85], [-9.79, 8.0, 17.33], [-2.44, 5.4, 17.42], [-0.0, 5.08, 18.48], [-9.78, 6.88, 18.57], [-1.45, 5.95, 19.04], [-8.35, 5.94, 19.07], [-0.88, 4.47, 19.93], [-8.94, 4.48, 19.92], [-4.03, 7.34, 19.96], [-0.87, 7.37, 19.98], [-8.28, 5.92, 20.89], [-1.52, 5.93, 20.82], [-0.05, 5.03, 21.28], [-9.77, 6.87, 21.38], [-7.79, 0.14, 33.67], [-7.79, 6.38, 33.19], [-6.16, 7.04, 31.58], [-7.79, 0.15, 31.22], [-6.16, 0.77, 29.51], [-6.15, 7.05, 29.16], [-7.78, 7.67, 27.43], [-6.13, 0.74, 27.1], [-6.15, 5.78, 25.4], [-7.78, 7.63, 25.03], [-6.2, 8.34, 23.18], [-4.43, 1.42, 22.97], [-9.42, 4.54, 33.67], [-9.42, 1.98, 33.19], [-7.79, 2.63, 31.58], [-9.42, 4.55, 31.22], [-7.79, 5.17, 29.51], [-7.79, 2.65, 29.16], [-9.42, 3.27, 27.43], [-7.77, 5.13, 27.13], [-7.79, 1.35, 25.49], [-9.42, 3.22, 25.04], [-7.72, 3.72, 23.12], [-6.24, 5.87, 23.02], [-1.26, 0.14, 33.67], [-1.26, 6.38, 33.19], [-9.42, 7.04, 31.58], [-1.26, 0.15, 31.22], [-9.42, 0.77, 29.51], [-9.42, 7.05, 29.16], [-1.27, 7.66, 27.42], [-9.44, 0.73, 27.13], [-9.42, 5.75, 25.5], [-1.28, 7.64, 24.97], [-9.48, 8.12, 23.11], [-7.98, 1.25, 23.19], [-2.89, 4.54, 33.67], [-2.89, 1.98, 33.19], [-1.26, 2.63, 31.58], [-2.89, 4.55, 31.22], [-1.26, 5.17, 29.51], [-1.26, 2.65, 29.16], [-2.9, 3.26, 27.41], [-1.29, 5.14, 27.1], [-1.26, 1.38, 25.4], [-2.9, 3.25, 24.97], [-1.22, 3.93, 23.19], [-9.23, 5.64, 23.2], [-4.52, 0.14, 33.67], [-4.52, 6.38, 33.19], [-2.89, 7.04, 31.58], [-4.52, 0.15, 31.22], [-2.89, 0.77, 29.51], [-2.89, 7.05, 29.16], [-4.52, 7.66, 27.4], [-2.9, 0.74, 27.08], [-2.89, 5.77, 25.35], [-4.52, 7.65, 24.97], [-2.83, 8.32, 23.11], [-1.17, 1.46, 23.04], [-6.16, 4.54, 33.67], [-6.16, 1.98, 33.19], [-4.52, 2.63, 31.58], [-6.16, 4.55, 31.22], [-4.52, 5.17, 29.51], [-4.52, 2.65, 29.16], [-6.15, 3.26, 27.42], [-4.52, 5.14, 27.08], [-4.52, 1.36, 25.35], [-6.14, 3.24, 24.97], [-4.57, 3.92, 23.11], [-2.98, 5.83, 22.97]], "relaxed_positions_A": [[-2.45, 1.08, 6.65], [-2.45, 2.67, 6.69], [-4.0, 1.88, 7.08], [-5.8, 1.88, 7.08], [-3.34, 0.41, 7.94], [-1.56, 0.41, 7.94], [-6.47, 3.31, 8.01], [-3.32, 3.31, 8.01], [-5.9, 1.84, 8.87], [-3.89, 1.84, 8.87], [-2.45, 0.91, 9.36], [-2.45, 2.69, 9.44], [-4.89, 2.36, 10.48], [-4.9, 4.17, 10.57], [-6.34, 3.22, 11.06], [-3.45, 3.22, 11.06], [-5.77, 1.75, 11.9], [-4.03, 1.75, 11.9], [-1.58, 0.25, 11.98], [-3.32, 0.25, 11.98], [-3.45, 3.18, 12.83], [-6.34, 3.18, 12.83], [-4.9, 2.24, 13.33], [-4.9, 4.02, 13.42], [-2.45, 3.74, 14.48], [-4.9, 1.12, 14.57], [-1.44, 0.18, 15.07], [-3.45, 0.18, 15.07], [-3.32, 3.11, 15.92], [-6.47, 3.11, 15.92], [-4.03, 1.61, 16.0], [-5.77, 1.61, 16.0], [-3.45, 0.14, 16.85], [-1.44, 0.14, 16.85], [-2.45, 3.6, 17.34], [-4.9, 0.98, 17.44], [-2.44, 0.68, 18.48], [-2.44, 2.49, 18.58], [-3.89, 1.52, 19.06], [-1.02, 1.54, 19.07], [-3.31, 0.04, 19.91], [-1.59, 0.06, 19.92], [-6.47, 2.98, 20.02], [-3.32, 2.95, 20.0], [-0.95, 1.49, 20.81], [-3.96, 1.48, 20.79], [-2.5, 0.57, 21.36], [-2.48, 2.31, 21.43], [-4.89, 5.48, 6.65], [-4.89, 7.08, 6.69], [-6.45, 6.28, 7.08], [-8.24, 6.28, 7.08], [-5.79, 4.81, 7.94], [-4.01, 4.81, 7.94], [-8.92, 7.72, 8.01], [-5.77, 7.72, 8.01], [-8.35, 6.24, 8.87], [-6.34, 6.24, 8.87], [-4.9, 5.31, 9.36], [-4.9, 7.1, 9.44], [-7.34, 6.77, 10.48], [-7.34, 8.57, 10.57], [-8.79, 7.62, 11.06], [-5.9, 7.62, 11.06], [-8.22, 6.16, 11.9], [-6.47, 6.16, 11.9], [-4.03, 4.65, 11.98], [-5.77, 4.65, 11.98], [-5.9, 7.58, 12.83], [-8.79, 7.58, 12.83], [-7.34, 6.64, 13.33], [-7.34, 8.43, 13.42], [-4.9, 8.14, 14.48], [-7.34, 5.53, 14.57], [-3.89, 4.58, 15.07], [-5.9, 4.58, 15.07], [-5.77, 7.52, 15.92], [-8.92, 7.52, 15.92], [-6.47, 6.01, 16.0], [-8.22, 6.01, 16.0], [-5.9, 4.54, 16.85], [-3.89, 4.54, 16.85], [-4.9, 8.0, 17.34], [-7.34, 5.38, 17.44], [-4.9, 5.08, 18.48], [-4.9, 6.89, 18.58], [-6.32, 5.94, 19.07], [-3.46, 5.92, 19.06], [-5.75, 4.46, 19.92], [-4.03, 4.44, 19.91], [-8.9, 7.4, 20.01], [-5.75, 7.37, 20.02], [-3.38, 5.88, 20.78], [-6.38, 5.89, 20.81], [-4.85, 4.97, 21.37], [-4.86, 6.71, 21.43], [-7.34, 1.08, 6.65], [-7.34, 2.67, 6.69], [-8.9, 1.88, 7.08], [-0.9, 1.88, 7.08], [-8.23, 0.41, 7.94], [-6.46, 0.41, 7.94], [-1.57, 3.31, 8.01], [-8.22, 3.31, 8.01], [-1.0, 1.84, 8.87], [-8.78, 1.84, 8.87], [-7.34, 0.91, 9.36], [-7.34, 2.69, 9.44], [-9.79, 2.36, 10.48], [-9.79, 4.17, 10.57], [-1.44, 3.22, 11.06], [-8.35, 3.22, 11.06], [-0.87, 1.75, 11.9], [-8.92, 1.75, 11.9], [-6.47, 0.25, 11.98], [-8.22, 0.25, 11.98], [-8.35, 3.18, 12.83], [-1.44, 3.18, 12.83], [-9.79, 2.24, 13.33], [0.0, 4.02, 13.42], [-7.34, 3.74, 14.48], [0.0, 1.12, 14.57], [-6.34, 0.18, 15.07], [-8.35, 0.18, 15.07], [-8.22, 3.11, 15.92], [-1.58, 3.11, 15.92], [-8.92, 1.61, 16.0], [-0.87, 1.61, 16.0], [-8.35, 0.14, 16.85], [-6.34, 0.14, 16.85], [-7.35, 3.6, 17.35], [0.0, 0.98, 17.44], [-7.34, 0.7, 18.51], [-7.35, 2.5, 18.59], [-8.79, 1.55, 19.1], [-5.89, 1.54, 19.08], [-8.2, 0.1, 19.94], [-6.47, 0.08, 19.96], [-1.59, 2.97, 20.02], [-8.23, 3.0, 20.01], [-5.82, 1.53, 20.86], [-8.87, 1.53, 20.89], [-7.33, 0.66, 21.32], [-7.37, 2.47, 21.44], [-9.79, 5.48, 6.65], [-9.79, 7.08, 6.69], [-1.55, 6.28, 7.08], [-3.35, 6.28, 7.08], [-0.89, 4.81, 7.94], [-8.9, 4.81, 7.94], [-4.02, 7.72, 8.01], [-0.87, 7.72, 8.01], [-3.45, 6.24, 8.87], [-1.44, 6.24, 8.87], [-0.0, 5.31, 9.36], [-0.0, 7.1, 9.44], [-2.45, 6.77, 10.48], [-2.45, 8.57, 10.57], [-3.89, 7.62, 11.06], [-1.0, 7.62, 11.06], [-3.32, 6.16, 11.9], [-1.58, 6.16, 11.9], [-8.92, 4.65, 11.98], [-0.87, 4.65, 11.98], [-1.0, 7.58, 12.83], [-3.89, 7.58, 12.83], [-2.45, 6.64, 13.33], [-2.45, 8.43, 13.42], [0.0, 8.14, 14.48], [-2.45, 5.53, 14.57], [-8.79, 4.58, 15.07], [-1.0, 4.58, 15.07], [-0.87, 7.52, 15.92], [-4.03, 7.52, 15.92], [-1.58, 6.01, 16.0], [-3.32, 6.01, 16.0], [-1.0, 4.54, 16.85], [-8.79, 4.54, 16.85], [-9.79, 8.0, 17.35], [-2.44, 5.39, 17.44], [0.0, 5.11, 18.51], [-9.79, 6.9, 18.59], [-1.45, 5.95, 19.09], [-8.34, 5.96, 19.1], [-0.87, 4.49, 19.96], [-8.93, 4.5, 19.94], [-4.02, 7.36, 20.0], [-0.87, 7.38, 20.01], [-8.27, 5.94, 20.9], [-1.52, 5.94, 20.88], [-0.01, 5.05, 21.31], [-9.77, 6.9, 21.44], [-7.82, 0.14, 33.81], [-7.82, 6.38, 33.32], [-6.18, 7.04, 31.71], [-7.82, 0.15, 31.35], [-6.18, 0.77, 29.64], [-6.18, 7.05, 29.29], [-7.81, 7.65, 27.55], [-6.17, 0.72, 27.23], [-6.19, 5.7, 25.52], [-7.8, 7.59, 25.14], [-6.17, 8.3, 23.37], [-4.48, 1.45, 23.12], [-9.45, 4.54, 33.81], [-9.45, 1.98, 33.32], [-7.82, 2.63, 31.71], [-9.45, 4.55, 31.35], [-7.82, 5.17, 29.64], [-7.81, 2.65, 29.29], [-9.45, 3.25, 27.56], [-7.8, 5.11, 27.25], [-7.83, 1.31, 25.6], [-9.46, 3.2, 25.16], [-7.76, 3.76, 23.24], [-6.15, 5.88, 23.14], [-1.29, 0.14, 33.81], [-1.29, 6.38, 33.32], [-9.45, 7.04, 31.71], [-1.29, 0.15, 31.35], [-9.45, 0.77, 29.64], [-9.45, 7.05, 29.29], [-1.29, 7.64, 27.53], [-9.46, 0.71, 27.25], [-9.44, 5.72, 25.6], [-1.32, 7.58, 25.07], [-9.5, 8.16, 23.22], [-7.87, 1.26, 23.27], [-2.92, 4.54, 33.81], [-2.92, 1.98, 33.32], [-1.29, 2.63, 31.71], [-2.92, 4.55, 31.35], [-1.29, 5.17, 29.64], [-1.29, 2.65, 29.29], [-2.92, 3.22, 27.54], [-1.31, 5.13, 27.23], [-1.28, 1.3, 25.53], [-2.96, 3.17, 25.11], [-1.31, 3.88, 23.4], [-9.4, 5.65, 23.29], [-4.55, 0.14, 33.81], [-4.55, 6.38, 33.32], [-2.92, 7.04, 31.71], [-4.55, 0.15, 31.35], [-2.92, 0.77, 29.64], [-2.92, 7.05, 29.29], [-4.55, 7.62, 27.54], [-2.92, 0.71, 27.21], [-2.92, 5.68, 25.49], [-4.52, 7.57, 25.11], [-2.9, 8.32, 23.13], [-1.29, 1.46, 23.16], [-6.18, 4.54, 33.81], [-6.18, 1.98, 33.32], [-4.55, 2.63, 31.71], [-6.18, 4.55, 31.35], [-4.55, 5.17, 29.64], [-4.55, 2.65, 29.29], [-6.18, 3.24, 27.53], [-4.55, 5.11, 27.21], [-4.55, 1.27, 25.49], [-6.15, 3.18, 25.07], [-4.57, 3.89, 23.13], [-3.03, 5.86, 23.11]], "largest_force_eV_per_A": 0.053}, "notes_on_the_results": {"warnings": ["Alone, the slab of B has states deep in its gap, as a face that isn't fully reconstructed does. Its bare levels, the dipole and the work may therefore be far from a real surface's, and so may the line-up where the crystals hardly bond.", "Alone, the slab of B has rearranged, moving an atom of B by 1.9 Å. Its bare levels are that slab's, and the work is measured against it.", "The method joins the film to the table's slab again only where under 0.5 J/m² of work is left, so this joined cell is the search's own, and may not be the lowest. A lower one would have a higher work, and could have another line-up and dipole.", "The comparison with measurements had each search's own bare slabs and joined cell, so it doesn't test a work that is found this way."]}, "run_times": ["structure search with the learned potential PET-MAD and D3 (264 atoms): 496 s on 16 vCPUs (AMD EPYC).", "r²SCAN+rVV10 potentials and edges of a bulk crystal in our DFT code (12 atoms): 4 s on 16 vCPUs (AMD EPYC).", "HSE06 band edges of a bulk crystal in our DFT code (12 atoms): 7 s on 16 vCPUs (Intel Xeon).", "r²SCAN+rVV10 relaxation of a slab in our DFT code, 3 runs (72 to 264 atoms): 86 to 678 s each on 16 vCPUs (Intel Xeon).", "r²SCAN+rVV10 single point of a slab in our DFT code, 3 runs (72 to 264 atoms): 101 to 650 s each on 16 vCPUs (Intel Xeon).", "r²SCAN+rVV10 single point of the table's slab in our DFT code (192 atoms): 246 s on 16 vCPUs (Intel Xeon).", "HSE06 band edges of B, at listed points and over the zone, in our DFT code (12 atoms): 10 s on 16 vCPUs (AMD EPYC)."]}